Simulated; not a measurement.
{"formula": "Ta4NbSe10", "space_group": "R3m", "property": "plasma frequency and Fermi velocity", "method": {"name": "r²SCAN+rVV10", "program": "The DFT code and BoltzTraP2 26.3.1", "known_error": "In our tests on 28 metals, its plasma frequencies missed the measured ones by 13% in the median and were mostly too high, most of all in the magnets Fe and FeSn, at 1.7 and 2.6 times the measured."}, "notes": ["BoltzTraP2 interpolated the bands from 484 irreducible k-points. The sums over the Fermi surface are at 300 K, without spin–orbit coupling. The plasma frequency is Drude's, unscreened. All electrons are taken to have one mean free path λ, which isn't calculated. Correlations that make electrons heavier are left out.", "These are the figures of the magnetic order that is given, and can change much with that order.", "The remaining notes are on the crystal's structure and ground state.", "r²SCAN+rVV10 can give a metal moments that are too large, or that the real one lacks, and can choose the wrong order."], "caution": "The crystal's structure or ground state is in some doubt; see the notes after the results.", "values": {"plasma_frequency_eV": 1.89, "rms_fermi_velocity_1e5_m_per_s": 2.61, "resistivity_times_mean_free_path_1e-16_ohm_m2": 39.6, "lowest_plasma_frequency_eV": 0.67, "highest_plasma_frequency_eV": 2.26, "resistivity_times_mean_free_path_along_best_axis_1e-16_ohm_m2": 27.2, "resistivity_times_mean_free_path_along_worst_axis_1e-16_ohm_m2": 441, "spin_polarisation_of_current_percent": 9}, "structure": {"cell": {"a": 3.458, "c": 97.292}, "sites": [["Ta", "3a", 0, 0, 0], ["Ta", "3a", 0, 0, 0.1999], ["Ta", "3a", 0, 0, 0.4], ["Ta", "3a", 0, 0, 0.6], ["Nb", "3a", 0, 0, 0.8], ["Se", "3a", 0, 0, 0.0496], ["Se", "3a", 0, 0, 0.0838], ["Se", "3a", 0, 0, 0.2495], ["Se", "3a", 0, 0, 0.2838], ["Se", "3a", 0, 0, 0.4495], ["Se", "3a", 0, 0, 0.4839], ["Se", "3a", 0, 0, 0.6496], ["Se", "3a", 0, 0, 0.6838], ["Se", "3a", 0, 0, 0.8495], ["Se", "3a", 0, 0, 0.8837]], "relaxed_in": "r²SCAN+rVV10", "starting_structure": "a guess, made by putting other elements into another crystal's structure, and relaxing or resizing it with learned potentials"}, "ground_state": {"method": "r²SCAN+rVV10", "program": "dft", "energy_above_hull_meV_per_atom": 1, "magnetic_order": "ferromagnetic", "kind_of_order_is_decided_in_this_method": false}, "notes_on_the_results": {"notes": ["The plasma frequency is 2.26 eV in the ab plane and 0.67 along c, with a root mean square of 1.89.", "The resistivity times λ is 27.2 × 10⁻¹⁶ Ω m² in the ab plane and 441 along c, with a harmonic mean of 39.6.", "The mean plasma frequency is 1.39 eV for the majority spin and 1.28 eV for the minority spin, which add in squares. In these sums the two spins have 0.12 and 0.33 states per eV and atom, with root-mean-square velocities of 3.77 and 2.05 × 10⁵ m/s. With one relaxation time, the current's spin polarisation is 9%, in favour of the majority spin.", "The remaining notes are on the crystal's structure and ground state.", "The magnetic order is undecided, since the lowest states are too close to rank with confidence."]}, "run_times": {"this_property": ["r²SCAN+rVV10 single point with band energies, 7 runs (15 atoms, 392 k-points, spin-polarised): from 58 s (bands at 30 k-points) to 3.6 min (bands at 484 k-points) on 16 vCPUs (AMD EPYC), summing to 15 min.", "BoltzTraP2, band interpolation and Boltzmann transport, 4 runs (15 atoms, 12 bands): from 3 s (30 irreducible k-points) to 4 s (484 irreducible k-points) on 4 vCPUs (AMD EPYC), summing to 13 s.", "Together these used 4.1 vCPU-hours."]}}